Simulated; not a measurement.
{"series": "The clean faces of TiSi in Pnma (62)", "what_changes": "the face and its ending", "about": "These values are gathered from the members' own records, and the series may have further members that aren't given here. A pair of members is compared in the methods that have both. The methods disagree on it if two put it in opposite orders, each by more than any stated margin, and it's otherwise too close to tell if one is within that margin. Signs are counted likewise. A percentage is null where the mean size is within the margin. Agreement between methods doesn't show that they're right.", "quantities": [{"quantity": "the surface energy, in J/m²", "methods_and_checks": ["Plane-wave PAW DFT, with no Hubbard U or spin–orbit coupling. rev-vdW-DF2 made the structures, and the other functionals are single points on those. Each energy had a search for lower electronic states, and is extrapolated to no smearing. optB88-vdW is close kin to rev-vdW-DF2, so their agreement shows little, and RPBE has no dispersion, which leaves layered and molecular crystals strained or unbound. Each slab is at least 12 Å thick, with the same ending on both sides and its middle held, and was shaken and relaxed in the face's smallest cell, so no larger reconstruction was searched. optB88-vdW and RPBE have spin on a slab only where rev-vdW-DF2 found a moment. Only up to nine faces with the smallest cells were tried, and none whose two sides can't be alike. Surface energies are at the middle of the range of chemical potentials, whose limits are where the film lies beside its neighbours among the solids that were calculated, by each functional's static energies. The indices are those of a cell with sides of 6.520, 3.632 and 4.994 Å. These surface energies and work functions haven't been checked against measurements."], "members": [{"member": "(210), ending 4, whose outer planes as cut, with their depths in Å, are Si2 0.0; Ti2 0.1; Ti2 0.6; Si2 0.8", "rev-vdW-DF2": 1.76, "r²SCAN+rVV10": 1.83, "optB88-vdW": 1.63, "RPBE": 1.35}, {"member": "(101), ending 1, whose outer planes as cut, with their depths in Å, are TiSi 0.0; Si 0.4; Si 1.2; Si 1.5", "rev-vdW-DF2": 1.95, "r²SCAN+rVV10": 2.07, "optB88-vdW": 1.81, "RPBE": 1.57}, {"member": "(111), ending 7, whose outer planes as cut, with their depths in Å, are Si 0.0; Si 0.3; Ti 1.0; Si 1.1", "rev-vdW-DF2": 2.01, "r²SCAN+rVV10": 2.12, "optB88-vdW": 1.86, "RPBE": 1.63}, {"member": "(110), ending 4, whose outer planes as cut, with their depths in Å, are Ti 0.0; Si 0.4; Si 0.7; Ti 1.1", "rev-vdW-DF2": 2.05, "r²SCAN+rVV10": 2.14, "optB88-vdW": 1.91, "RPBE": 1.63}, {"member": "(110), ending 2, whose outer planes as cut, with their depths in Å, are Si 0.0; Ti 0.4; Ti 0.9; Si 1.3", "rev-vdW-DF2": 2.08, "r²SCAN+rVV10": 2.17, "optB88-vdW": 1.94, "RPBE": 1.65}, {"member": "(111), ending 8, whose outer planes as cut, with their depths in Å, are Si 0.0; Ti 0.6; Si 0.8; Ti 1.0", "rev-vdW-DF2": 2.1, "r²SCAN+rVV10": 2.19, "optB88-vdW": 1.98, "RPBE": 1.69}, {"member": "(001), ending 2, whose outer planes as cut, with their depths in Å, are Ti 0.0; Si 0.1; Si 1.1; Ti 1.2", "rev-vdW-DF2": 2.11, "r²SCAN+rVV10": 2.23, "optB88-vdW": 1.97, "RPBE": 1.72}, {"member": "(110), ending 1, whose outer planes as cut, with their depths in Å, are Si 0.0; Si 0.3; Ti 0.7; Ti 1.2", "rev-vdW-DF2": 2.12, "r²SCAN+rVV10": 2.25, "optB88-vdW": 1.96, "RPBE": 1.73}, {"member": "(010), whose outer planes as cut, with their depths in Å, are Ti2Si2 0.0; Ti2Si2 1.8; Ti2Si2 3.6; Ti2Si2 5.4", "rev-vdW-DF2": 2.14, "r²SCAN+rVV10": 2.24, "optB88-vdW": 2.01, "RPBE": 1.74}, {"member": "(100), ending 3, whose outer planes as cut, with their depths in Å, are Si 0.0; Si 0.6; Ti 1.4; Ti 2.4", "rev-vdW-DF2": 2.22, "r²SCAN+rVV10": 2.4, "optB88-vdW": 2.04, "RPBE": 1.88}, {"member": "(210), ending 3, whose outer planes as cut, with their depths in Å, are Si2 0.0; Si2 1.6; Ti2 1.8; Ti2 2.3", "rev-vdW-DF2": 2.23, "r²SCAN+rVV10": 2.38, "optB88-vdW": 2.06, "RPBE": 1.86}, {"member": "(011), ending 3, whose outer planes as cut, with their depths in Å, are Si2 0.0; Si2 0.6; Ti2 1.4; Ti2 2.1", "rev-vdW-DF2": 2.24, "r²SCAN+rVV10": 2.43, "optB88-vdW": 2.07, "RPBE": 1.93}, {"member": "(101), ending 2, whose outer planes as cut, with their depths in Å, are Si 0.0; Si 0.8; TiSi 1.2; Ti 2.2", "rev-vdW-DF2": 2.27, "r²SCAN+rVV10": 2.46, "optB88-vdW": 2.09, "RPBE": 1.91}, {"member": "(011), ending 2, whose outer planes as cut, with their depths in Å, are Ti2 0.0; Si2 0.8; Si2 1.4; Ti2 2.2", "rev-vdW-DF2": 2.31, "r²SCAN+rVV10": 2.42, "optB88-vdW": 2.19, "RPBE": 1.91}, {"member": "(011), ending 4, whose outer planes as cut, with their depths in Å, are Si2 0.0; Ti2 0.8; Ti2 1.5; Si2 2.3", "rev-vdW-DF2": 2.32, "r²SCAN+rVV10": 2.4, "optB88-vdW": 2.19, "RPBE": 1.91}, {"member": "(201), ending 4, whose outer planes as cut, with their depths in Å, are Si 0.0; Si 0.3; TiSi 0.9; Ti 1.5", "rev-vdW-DF2": 2.37, "r²SCAN+rVV10": 2.51, "optB88-vdW": 2.23, "RPBE": 1.98}, {"member": "(111), ending 5, whose outer planes as cut, with their depths in Å, are Si 0.0; Ti 0.1; Si 0.8; Si 1.1", "rev-vdW-DF2": 2.41, "r²SCAN+rVV10": 2.53, "optB88-vdW": 2.25, "RPBE": 2.01}, {"member": "(111), ending 6, whose outer planes as cut, with their depths in Å, are Ti 0.0; Si 0.6; Si 1.0; Ti 1.6", "rev-vdW-DF2": 2.45, "r²SCAN+rVV10": 2.54, "optB88-vdW": 2.3, "RPBE": 2.03}, {"member": "(111), ending 2, whose outer planes as cut, with their depths in Å, are Si 0.0; Ti 0.3; Ti 0.5; Si 0.8", "rev-vdW-DF2": 2.46, "r²SCAN+rVV10": 2.56, "optB88-vdW": 2.33, "RPBE": 2.04}, {"member": "(111), ending 1, whose outer planes as cut, with their depths in Å, are Ti 0.0; Si 0.1; Ti 0.4; Ti 0.7", "rev-vdW-DF2": 2.48, "r²SCAN+rVV10": 2.55, "optB88-vdW": 2.37, "RPBE": 2.03}, {"member": "(101), ending 6, whose outer planes as cut, with their depths in Å, are Ti 0.0; TiSi 1.0; Si 1.4; Si 2.2", "rev-vdW-DF2": 2.51, "r²SCAN+rVV10": 2.59, "optB88-vdW": 2.38, "RPBE": 2.11}, {"member": "(111), ending 4, whose outer planes as cut, with their depths in Å, are Ti 0.0; Si 0.3; Ti 0.4; Si 1.0", "rev-vdW-DF2": 2.52, "r²SCAN+rVV10": 2.63, "optB88-vdW": 2.39, "RPBE": 2.12}, {"member": "(110), ending 3, whose outer planes as cut, with their depths in Å, are Ti 0.0; Ti 0.5; Si 0.9; Si 1.2", "rev-vdW-DF2": 2.56, "r²SCAN+rVV10": 2.61, "optB88-vdW": 2.43, "RPBE": 2.12}, {"member": "(201), ending 5, whose outer planes as cut, with their depths in Å, are Si 0.0; TiSi 0.6; Ti 1.2; Ti 1.3", "rev-vdW-DF2": 2.56, "r²SCAN+rVV10": 2.7, "optB88-vdW": 2.42, "RPBE": 2.15}, {"member": "(101), ending 3, whose outer planes as cut, with their depths in Å, are Si 0.0; TiSi 0.4; Ti 1.4; Ti 1.8", "rev-vdW-DF2": 2.57, "r²SCAN+rVV10": 2.76, "optB88-vdW": 2.39, "RPBE": 2.19}, {"member": "(100), ending 2, whose outer planes as cut, with their depths in Å, are Ti 0.0; Si 0.9; Si 1.4; Ti 2.3", "rev-vdW-DF2": 2.58, "r²SCAN+rVV10": 2.71, "optB88-vdW": 2.45, "RPBE": 2.19}, {"member": "(001), ending 1, whose outer planes as cut, with their depths in Å, are Si 0.0; Ti 0.1; Ti 1.4; Si 1.5", "rev-vdW-DF2": 2.63, "r²SCAN+rVV10": 2.7, "optB88-vdW": 2.5, "RPBE": 2.17}, {"member": "(201), ending 3, whose outer planes as cut, with their depths in Å, are TiSi 0.0; Si 0.6; Si 0.9; TiSi 1.5", "rev-vdW-DF2": 2.71, "r²SCAN+rVV10": 2.92, "optB88-vdW": 2.54, "RPBE": 2.36}, {"member": "(210), ending 2, whose outer planes as cut, with their depths in Å, are Ti2 0.0; Si2 0.1; Si2 1.8; Ti2 1.9", "rev-vdW-DF2": 2.73, "r²SCAN+rVV10": 2.82, "optB88-vdW": 2.58, "RPBE": 2.28}, {"member": "(100), ending 4, whose outer planes as cut, with their depths in Å, are Si 0.0; Ti 0.9; Ti 1.8; Si 2.7", "rev-vdW-DF2": 2.79, "r²SCAN+rVV10": 3.0, "optB88-vdW": 2.62, "RPBE": 2.4}, {"member": "(201), ending 2, whose outer planes as cut, with their depths in Å, are Ti 0.0; Ti 0.1; TiSi 0.7; Si 1.3", "rev-vdW-DF2": 2.83, "r²SCAN+rVV10": 2.93, "optB88-vdW": 2.7, "RPBE": 2.39}, {"member": "(111), ending 3, whose outer planes as cut, with their depths in Å, are Ti 0.0; Ti 0.3; Si 0.5; Ti 0.7", "rev-vdW-DF2": 2.86, "r²SCAN+rVV10": 2.98, "optB88-vdW": 2.73, "RPBE": 2.43}, {"member": "(201), ending 1, whose outer planes as cut, with their depths in Å, are TiSi 0.0; Ti 0.6; Ti 0.7; TiSi 1.3", "rev-vdW-DF2": 2.92, "r²SCAN+rVV10": 3.01, "optB88-vdW": 2.82, "RPBE": 2.47}, {"member": "(101), ending 4, whose outer planes as cut, with their depths in Å, are TiSi 0.0; Ti 1.0; Ti 1.4; TiSi 2.4", "rev-vdW-DF2": 2.99, "r²SCAN+rVV10": 3.07, "optB88-vdW": 2.87, "RPBE": 2.52}, {"member": "(101), ending 5, whose outer planes as cut, with their depths in Å, are Ti 0.0; Ti 0.4; TiSi 1.4; Si 1.8", "rev-vdW-DF2": 3.07, "r²SCAN+rVV10": 3.16, "optB88-vdW": 2.98, "RPBE": 2.63}, {"member": "(210), ending 1, whose outer planes as cut, with their depths in Å, are Ti2 0.0; Ti2 0.5; Si2 0.6; Si2 2.3", "rev-vdW-DF2": 3.18, "r²SCAN+rVV10": 3.28, "optB88-vdW": 3.06, "RPBE": 2.72}, {"member": "(011), ending 1, whose outer planes as cut, with their depths in Å, are Ti2 0.0; Ti2 0.7; Si2 1.5; Si2 2.1", "rev-vdW-DF2": 3.27, "r²SCAN+rVV10": 3.32, "optB88-vdW": 3.18, "RPBE": 2.84}, {"member": "(100), ending 1, whose outer planes as cut, with their depths in Å, are Ti 0.0; Ti 1.0; Si 1.8; Si 2.4", "rev-vdW-DF2": 3.57, "r²SCAN+rVV10": 3.68, "optB88-vdW": 3.5, "RPBE": 3.1}], "agreement": {"margin": 0.03, "all methods": {"on_each_member's_sign": {"agree": 38, "disagree": 0}, "on_each_pair's_order": {"agree": 642, "disagree": 7, "too_close_to_tell": 54}}, "r²SCAN+rVV10 against rev-vdW-DF2": {"on_each_member's_sign": {"agree": 38, "disagree": 0}, "on_each_pair's_order": {"agree": 653, "disagree": 4, "too_close_to_tell": 46}, "mean_difference": 0.115, "mean_absolute_difference_as_percent_of_the_mean_size": 4.6, "mean_absolute_difference_in_changes_between_members_as_percent_of_their_mean_size": 10.3}, "optB88-vdW against rev-vdW-DF2": {"on_each_member's_sign": {"agree": 38, "disagree": 0}, "on_each_pair's_order": {"agree": 667, "disagree": 0, "too_close_to_tell": 36}, "mean_difference": -0.137, "mean_absolute_difference_as_percent_of_the_mean_size": 5.5, "mean_absolute_difference_in_changes_between_members_as_percent_of_their_mean_size": 6.3}, "RPBE against rev-vdW-DF2": {"on_each_member's_sign": {"agree": 38, "disagree": 0}, "on_each_pair's_order": {"agree": 655, "disagree": 0, "too_close_to_tell": 48}, "mean_difference": -0.409, "mean_absolute_difference_as_percent_of_the_mean_size": 16.4, "mean_absolute_difference_in_changes_between_members_as_percent_of_their_mean_size": 9.2}}}]}